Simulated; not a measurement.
{"subject": "Segregation of Sn to the Σ13 (431)[-111] symmetric tilt boundary of Mo (bcc)", "series": ["Guests at the Σ13 (431)[-111] symmetric tilt boundary of Mo (bcc), in which the guest changes", "Sn at the grain boundaries of Mo (bcc), in which the boundary changes", "Sn at the Σ13 (431)[-111] symmetric tilt boundary of bcc metals, in which the host changes"], "method": "Plane-wave PAW r²SCAN, at a cutoff of 450 eV, with no spin–orbit coupling, zero-point energy or entropy. The periodic cell has 160 sites and one guest for every 1.01 nm² of the boundary, 10.3 Å from its images. Its size is fixed, and its second boundary, whose atoms are held, is 12.6 Å away. The learned potential PET-MAD proposed forms at the boundary from 21 starts. r²SCAN relaxed 6 of those forms, mostly the likeliest to be lowest. The perfect crystal, in a cell of 128 sites, was searched likewise. The starts had the guest both on sites and in holes, and an atom that it replaces goes to the perfect crystal. A guest beside a vacancy wasn't tried, and a large one may lie lower there. Relaxations ran to 0.015 eV/Å, looser than the program's default, on 4 k-points with a Gaussian smearing of 0.25 eV. Each energy is a single point on 24 k-points, at a smearing of 0.15 eV, with a search for lower electronic states, extrapolated to no smearing. In those the program solves a few k-points and interpolates to the rest, which isn't its default, and the search's trials take a coarser mesh. The other cells' meshes are about as dense. The other methods are such single points on r²SCAN's lowest structures, scaled to their own volume of Mo: PBEsol (300 eV, lengths × 0.9932) and RPBE (300 eV, lengths × 1.008). Neighbours are an element's atoms up to 1.25 times as far as its nearest. A segregation energy is a form's energy less that of the guest's lowest form in the perfect crystal, so a negative one means that the boundary binds it. Whether the guest would dissolve or precipitate isn't tested.", "known_errors": "In our tests on 14 cases in metals, twice the area moved the lowest segregation energy by 0.04 eV on average (6% of the mean size, and at most 0.20 eV), and the change in the work of separation by 0.05 eV on average (5% of the mean size, and at most 0.39 eV). Harder searches on other potentials found a form over 0.05 eV lower, in the bulk or at the boundary, in none of 40 random cases, and on the faces in 1 of 40.", "lab_check": "This sort missed its lab check, of segregation energies in metals. Differences between guests' enthalpies in one metal were off by 0.43 eV, or 139% of their measured size. The median of three of our higher-energy boundaries stood for a polycrystal. Ours is the lowest site's energy at 0 K, while a measurement is made hot, and averages over many sites.", "clean_boundary": {"method": "r²SCAN", "crystal": "bcc", "sigma": 13, "disorientation_deg": 27.8, "energy_J_m2": 1.931, "excess_volume_A": 0.25, "work_of_separation_J_m2": 4.53, "roomiest_hole_radius_A": 2.06, "roomiest_hole_radius_in_the_bulk_A": 1.76, "repeat_in_coincidence_cells": 1, "found_by": "A search of 2,399 trials on interatomic potentials, ranked by the learned PET-MAD, varied the grains' slide, the boundary's number of atoms and its repeat, at the crystal's composition. r²SCAN relaxed the lowest candidates, and this is the lowest of those that ended soundly, or the simplest that ties with it."}, "in_the_perfect_crystal": [{"form": "in place of Mo", "r²SCAN": {"site_without_the_guest": {"neighbours": "14 Mo at a mean 2.91 Å", "Voronoi_volume_A3": 15.6}, "guest_to_neighbours_A": {"Mo": [2.8, 2.8, 2.8, 2.8, 2.8, 2.8, 2.8, 2.8, 3.14, 3.14, 3.14, 3.14, 3.14, 3.14]}, "guest_Voronoi_volume_A3": 16.5, "largest_move_of_the_host_A": 0.07, "guest_Bader_charge_e": -0.22}}], "at_the_boundary": [{"form": "in place of Mo, 0.9 Å from the plane (the roomiest site)", "such_places_per_nm2": 7.9, "r²SCAN": {"site_without_the_guest": {"neighbours": "12 Mo at a mean 2.95 Å", "Voronoi_volume_A3": 17.7}, "guest_to_neighbours_A": {"Mo": [2.78, 2.81, 2.86, 2.89, 2.89, 2.94, 2.97, 3.07, 3.14, 3.16, 3.29, 3.35, 3.4, 3.47]}, "guest_Voronoi_volume_A3": 18.9, "largest_move_of_the_host_A": 0.14, "guest_Bader_charge_e": -0.13, "segregation_energy_eV": -0.74}}, {"form": "in place of Mo, 2.3 Å from the plane", "such_places_per_nm2": 7.9, "r²SCAN": {"site_without_the_guest": {"neighbours": "11 Mo at a mean 2.84 Å", "Voronoi_volume_A3": 16.2}, "guest_to_neighbours_A": {"Mo": [2.67, 2.76, 2.77, 2.78, 2.83, 2.89, 2.89, 2.9, 3.0, 3.18, 3.2, 3.25, 3.3]}, "guest_Voronoi_volume_A3": 17.4, "largest_move_of_the_host_A": 0.15, "guest_Bader_charge_e": -0.23, "segregation_energy_eV": -0.22}}, {"form": "in place of Mo, 0.6 Å from the plane (the tightest site)", "such_places_per_nm2": 7.9, "r²SCAN": {"site_without_the_guest": {"neighbours": "10 Mo at a mean 2.78 Å", "Voronoi_volume_A3": 15.5}, "guest_to_neighbours_A": {"Mo": [2.61, 2.66, 2.76, 2.79, 2.8, 2.81, 2.91, 2.97, 2.98, 3.09, 3.17, 3.24]}, "guest_Voronoi_volume_A3": 16.7, "largest_move_of_the_host_A": 0.14, "guest_Bader_charge_e": -0.42, "segregation_energy_eV": -0.21}}, {"form": "in place of Mo, 1.7 Å from the plane", "such_places_per_nm2": 7.9, "r²SCAN": {"site_without_the_guest": {"neighbours": "9 Mo at a mean 2.78 Å", "Voronoi_volume_A3": 16.4}, "guest_to_neighbours_A": {"Mo": [2.62, 2.72, 2.76, 2.79, 2.84, 2.85, 2.91, 2.93, 3.0, 3.09, 3.23]}, "guest_Voronoi_volume_A3": 17.4, "largest_move_of_the_host_A": 0.15, "guest_Bader_charge_e": -0.26, "segregation_energy_eV": -0.2}}, {"form": "in place of Mo, 2.9 Å from the plane", "such_places_per_nm2": 7.9, "r²SCAN": {"site_without_the_guest": {"neighbours": "14 Mo at a mean 2.90 Å", "Voronoi_volume_A3": 15.5}, "guest_to_neighbours_A": {"Mo": [2.75, 2.77, 2.78, 2.78, 2.8, 2.83, 2.84, 2.87, 2.95, 3.1, 3.1, 3.16, 3.16, 3.2]}, "guest_Voronoi_volume_A3": 16.4, "largest_move_of_the_host_A": 0.1, "guest_Bader_charge_e": -0.21, "segregation_energy_eV": -0.03}}, {"form": "in place of Mo, 3.5 Å from the plane", "such_places_per_nm2": 7.9, "r²SCAN": {"site_without_the_guest": {"neighbours": "14 Mo at a mean 2.92 Å", "Voronoi_volume_A3": 15.9}, "guest_to_neighbours_A": {"Mo": [2.75, 2.78, 2.8, 2.8, 2.83, 2.88, 2.91, 2.94, 2.97, 3.11, 3.18, 3.18, 3.21, 3.25]}, "guest_Voronoi_volume_A3": 17.0, "largest_move_of_the_host_A": 0.21, "guest_Bader_charge_e": -0.24, "segregation_energy_eV": 0.06}}], "lowest_form": {"segregation_energy_eV": {"r²SCAN": -0.74, "PBEsol": -0.75, "RPBE": -0.75}, "agreement": "The methods agree on the sign. In r²SCAN, PBEsol and RPBE the boundary binds the guest. They span 0.01 eV, or 1% of the largest."}, "cohesion": {"method": "The cell is parted at the weakest cut that was found for the clean boundary (others may be as weak) by 13 Å of vacuum, with a dipole correction, and relaxed. The change in the work of separation is the guest's energy on the faces less that in its lowest form at the boundary (Rice and Wang's measure), so a positive one strengthens it and a negative one embrittles it. This is ideal brittle parting, with no plasticity, and it matters only as far as the guest gathers there. r²SCAN relaxed 3 of the potential's forms on the faces.", "lab_check": "This sort passed its lab check, of the sign of a guest's effect on cohesion in metals. Most of those measurements are loose, and the size of the change is unchecked.", "with_the_guest_in_its_lowest_form_on_or_just_under_either_face": {"form": "in place of Mo, 0.4 Å beyond the outermost plane of a face", "r²SCAN": {"site_without_the_guest": {"neighbours": "8 Mo at a mean 2.80 Å"}, "guest_off_that_site_A": 0.45, "guest_to_neighbours_A": {"Mo": [2.82, 2.87, 2.93, 2.94, 2.95, 3.16, 3.17, 3.36]}, "largest_move_of_the_host_A": 0.14, "guest_Bader_charge_e": -0.3, "change_in_work_function_eV": 0.05, "segregation_energy_eV": -2.72}, "change_in_work_of_separation_eV_per_guest": {"r²SCAN": -1.98, "PBEsol": -1.92, "RPBE": -1.86}, "at_this_coverage": {"r²SCAN": {"J_m2": -0.31, "percent_of_the_clean_work": -6.9}}, "agreement": "The methods agree on the sign. In r²SCAN, PBEsol and RPBE it lowers the work of separation of the boundary. They span 0.12 eV, or 6% of the largest."}, "with_the_guest_left_where_that_cut_finds_it": {"form": "in place of Mo, in the outermost plane of a face", "r²SCAN": {"site_without_the_guest": {"neighbours": "10 Mo at a mean 2.85 Å"}, "guest_off_that_site_A": 0.57, "guest_to_neighbours_A": {"Mo": [2.84, 2.85, 2.85, 2.86, 3.1, 3.1, 3.12, 3.15, 3.47, 3.48]}, "largest_move_of_the_host_A": 0.14, "guest_Bader_charge_e": -0.26, "change_in_work_function_eV": -0.03, "segregation_energy_eV": -2.37}, "change_in_work_of_separation_eV_per_guest": {"r²SCAN": -1.63, "PBEsol": -1.6, "RPBE": -1.56}, "at_this_coverage": {"r²SCAN": {"J_m2": -0.26, "percent_of_the_clean_work": -5.7}}, "agreement": "The methods agree on the sign. In r²SCAN, PBEsol and RPBE it lowers the work of this parting, which isn't the easiest. They span 0.07 eV, or 4% of the largest."}}, "structure": {"about": "The lowest form at the boundary, relaxed in r²SCAN, in Å, from the guest outwards. The boundary is normal to z.", "cell": [[10.915, 0.0, 0.0], [-4.548, 9.276, 0.0], [0.0, 0.0, 25.211]], "atoms": "Sn 0.00 0.00 0.00; Mo -0.83 2.66 0.12; Mo 2.80 -0.03 -0.21; Mo -2.85 -0.06 -0.17; Mo -1.31 -2.19 1.36; Mo 1.44 -2.12 1.33; Mo 0.90 1.68 -2.24; Mo 0.75 -2.68 -1.03; Mo -0.98 -0.82 -2.79; Mo -0.50 -0.43 3.07; Mo 1.91 2.51 0.10; Mo -1.82 1.64 -2.20; Mo 1.75 -0.80 -2.75; Mo 1.22 2.00 2.47; Mo -1.97 -2.67 -1.00; Mo -1.51 2.00 2.45; Mo 2.24 -0.43 3.06; Mo -3.56 2.51 0.10; Mo -3.22 -0.43 3.06; Mo 3.51 -2.65 -1.01; Mo -0.02 4.23 -1.63; Mo 3.64 1.66 -2.23; Mo -3.71 -0.81 -2.74; Mo 0.43 -2.97 3.68; Mo -4.02 -2.14 1.34; Mo -0.03 0.97 -4.66; Mo -0.05 -3.31 -3.46; Mo 4.17 -2.13 1.34; Mo 0.39 4.60 1.63; Mo 3.95 1.98 2.44; Mo 0.40 1.34 4.90; Mo 2.71 4.21 -1.60; Mo -2.30 -2.99 3.67; Mo -4.24 1.98 2.44; Mo -2.76 4.22 -1.61; Mo 4.50 -0.80 -2.75; Mo -4.56 1.66 -2.23; Mo -0.96 3.47 -4.06; Mo 5.43 -0.03 -0.18; Mo -2.35 4.63 1.65; Mo 2.70 0.96 -4.66; Mo 2.68 -3.30 -3.45; Mo -2.76 0.97 -4.66; Mo -2.78 -3.31 -3.45; Mo 0.86 -1.52 -5.26; Mo -2.33 1.34 4.89; Mo 1.78 3.46 -4.06; Mo 3.15 -2.97 3.67; Mo -0.54 3.84 4.19; Mo -1.87 -1.52 -5.25; Mo 3.10 4.59 1.62; Mo 1.31 -1.17 5.50; Mo -1.41 -1.16 5.49; Mo 4.97 -0.43 3.05; Mo 3.13 1.33 4.89; Mo 2.19 3.83 4.18; Mo -3.67 3.46 -4.05; Mo 3.58 -1.52 -5.25; Mo -3.26 3.84 4.19; Mo -6.27 2.52 0.11; Mo 6.21 -2.66 -1.00; Mo 4.04 -1.17 5.50; Mo -4.14 -1.17 5.50; Mo -5.07 4.59 1.63; Mo -5.48 4.20 -1.62; Mo 0.85 2.75 -6.51; Mo -0.49 -3.67 6.10; Mo -4.60 -1.52 -5.26; Mo -5.06 1.33 4.89; Mo -0.96 0.25 -7.11; Mo 5.42 -3.31 -3.45; Mo -0.94 -4.04 -5.92; Mo -5.48 0.96 -4.66; Mo -1.88 2.75 -6.51; Mo 1.77 0.25 -7.12; Mo 1.79 -4.04 -5.92; Mo -0.50 0.61 7.37; Mo 2.24 -3.67 6.11; Mo 1.30 3.12 6.69; Mo -1.43 3.12 6.70; Mo 5.89 -2.98 3.67; Mo 2.23 0.61 7.37; Mo -3.22 -3.67 6.11; Mo 3.57 2.75 -6.51; Mo -3.68 0.25 -7.11; Mo -0.05 -2.25 -7.73; Mo -3.22 0.60 7.36; Mo 0.38 -1.88 7.95; Mo -5.99 3.84 4.18; Mo -6.41 3.46 -4.06; Mo 4.50 0.25 -7.12; Mo -4.61 2.76 -6.51; Mo 4.52 -4.04 -5.92; Mo -4.16 3.12 6.70; Mo 2.68 -2.25 -7.73; Mo -2.34 -1.88 7.96; Mo -2.78 -2.26 -7.73; Mo 4.96 -3.67 6.10; Mo 3.11 -1.88 7.95; Mo 4.96 0.60 7.36; Mo -0.08 2.06 -8.95; Mo 0.41 2.39 9.17; Mo 2.65 2.06 -8.95; Mo -2.81 2.06 -8.95; Mo 0.84 -0.49 -9.56; Mo -0.93 4.52 -8.43; Mo 5.41 -2.25 -7.73; Mo 1.31 -4.38 8.56; Mo -1.42 -4.39 8.56; Mo 1.79 4.52 -8.43; Mo -1.89 -0.49 -9.56; Mo -2.32 2.39 9.17; Mo 1.34 -0.12 9.87; Mo -1.39 -0.12 9.87; Mo 3.13 2.39 9.17; Mo 5.84 -1.88 7.95; Mo -6.89 3.12 6.69; Mo 7.25 -4.03 -5.93; Mo 3.57 -0.49 -9.56; Mo -3.66 4.52 -8.43; Mo 4.04 -4.39 8.56; Mo -0.86 -2.89 -10.17; Mo -4.62 -0.49 -9.56; Mo 4.07 -0.12 9.87; Mo -4.12 -0.12 9.87; Mo -0.54 -2.58 10.39; Mo -5.54 2.06 -8.94; Mo -5.05 2.39 9.17; Mo 1.87 -2.89 -10.17; Mo 2.19 -2.57 10.39; Mo -3.59 -2.89 -10.17; Mo -3.26 -2.58 10.38; Mo -1.10 1.21 -11.27; Mo 1.63 1.21 -11.27; Mo -6.39 4.52 -8.44; Mo 4.60 -2.89 -10.17; Mo 0.87 3.75 -10.99; Mo -0.40 1.74 11.61; Mo 6.77 -4.39 8.56; Mo -1.86 3.75 -10.99; Mo 4.92 -2.58 10.39; Mo 1.30 4.15 11.00; Mo -1.43 4.15 11.00; Mo -3.82 1.21 -11.27; Mo 2.32 1.74 11.61; Mo 4.36 1.21 -11.27; Mo -3.13 1.74 11.61; Mo 3.60 3.75 -10.99; Mo 0.41 -0.89 12.43; Mo -4.16 4.15 11.00; Mo -4.59 3.75 -10.99; Mo -2.32 -0.89 12.43; Mo 3.14 -0.89 12.43; Mo 1.18 -3.43 -12.50; Mo -1.55 -3.43 -12.50; Mo -5.86 1.74 11.61; Mo 3.91 -3.43 -12.50; Mo -6.89 4.15 11.00; Mo 5.87 -0.89 12.43; Mo 6.63 -3.43 -12.50"}, "run_times": ["relaxations with the learned potential PET-MAD, which propose the guest's sites, 3 runs (128 to 160 atoms): 94 to 220 s each on 16 vCPUs (AMD EPYC).", "r²SCAN relaxation, 12 runs (128 to 160 atoms): 177 to 864 s each on 8 vCPUs (AMD EPYC, AMD EPYC 9755, Intel Xeon).", "r²SCAN single point, with a search for lower electronic states, in the DFT code, 8 runs (128 to 160 atoms): 340 to 3,388 s each on 16 vCPUs (AMD EPYC, AMD EPYC 9755, Intel Xeon).", "r²SCAN single point, with a search for lower electronic states, in the DFT code, 3 runs (128 to 160 atoms): 39 to 112 s each on one H100.", "PBEsol stresses of the perfect crystal, for its lattice, in the DFT code (1 atoms): 5 s on 16 vCPUs (AMD EPYC).", "PBEsol single point, with a search for lower electronic states, in the DFT code, 3 runs (128 to 160 atoms): 20 to 32 s each on one H200.", "PBEsol single point, with a search for lower electronic states, in the DFT code (128 atoms): 144 s on 16 vCPUs (AMD EPYC).", "RPBE stresses of the perfect crystal, for its lattice, in the DFT code (1 atoms): 4 s on 16 vCPUs (AMD EPYC).", "RPBE single point, with a search for lower electronic states, in the DFT code, 3 runs (128 to 160 atoms): 15 to 28 s each on one H200.", "RPBE single point, with a search for lower electronic states, in the DFT code (128 atoms): 100 s on 16 vCPUs (AMD EPYC).", "PBEsol single point, with a search for lower electronic states, in the DFT code, 3 runs (160 atoms): 22 to 33 s each on one H100.", "RPBE single point, with a search for lower electronic states, in the DFT code, 3 runs (160 atoms): 22 to 37 s each on one H100.", "r²SCAN relaxation (160 atoms): 354 s on 16 vCPUs (AMD EPYC).", "r²SCAN relaxation, 4 runs (160 to 161 atoms): 20 to 24 s each on one H100.", "r²SCAN single point, with a search for lower electronic states, in the DFT code (160 atoms): 69 s on one H200."]}